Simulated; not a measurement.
{"reaction": "Al(CH3CH(CH3)O)(CH3)2 + SiHCl → Al(CH3CH(CH3)O)(SiHClCH3)(CH3)", "what": "Insertion in the gas: SiHCl inserts into the Al–CH3 bond.", "abbreviations": {"CH3CH(CH3)O": "isopropoxide"}, "about": "One reaction of two uncharged molecules in the gas. The first is a precursor for atomic layer or chemical vapour deposition, a fragment of one or the product of its earlier exchanges, and the other a co-reactant, etchant, by-product or radical that it may meet. Such reactions run where doses overlap, and are only analogues of those on a surface. The reaction was listed by rule, so the same pair may react faster in another way, and its molecules may never have been made. Each is taken as a monomer, though some, such as BH3 and many of Al's, dimerise. Formulas show which atoms are joined, and no multiple bonds.", "method": {"program": "PySCF 2.15.1, in Gaussian basis sets with density fitting. Elements beyond Kr have scalar-relativistic core potentials, and lighter ones no relativity.", "search": "The learned potential OrbMol-v2 searched each molecule's shapes, conformers and spins. It sought the path from random guesses with the bonds half made, and by drawing the free molecules together, and followed each saddle down on both sides. Isomers of one complex are taken to interconvert freely.", "structures": "The lowest few forms of each molecule and the lowest path's saddles were relaxed in ωB97X-D3(BJ), in def2-TZVP with def2-SVP on C and H. So were that path's intermediates, and the reactants' complex and the deepest one where the potential binds them by over 34 kJ/mol, in one whole spin. That functional also gave the harmonic vibrations (by finite differences), the dipoles, the Mayer bond orders and the Hirshfeld charges, whose free atoms are spherical, spin-restricted Hartree–Fock ones.", "energies": "Single points on those structures in def2-TZVPD, with no counterpoise correction. ωB97M-V is the main method, and each molecule has the spin that is lowest in it. Open shells are unrestricted, and so is a singlet saddle, pair's complex or molecule with a partly filled d shell, where ωB97X-D3(BJ) finds that lower. Those states were tested for stability only in that functional, from which the others start. The d⁰ molecules of Cr, Ru and Os were tested too, unless a doubt says otherwise, but are taken as open shells only where all four functionals prefer that by 8 kJ/mol or more, since exact exchange favours it. Other singlet molecules are restricted and untested. r²SCAN has no exact exchange, and usually puts barriers too low. Spin–orbit coupling is left out, but for the levels of free O, OH and halogen atoms, which are from separate first-order PBE0 runs in our DFT code.", "CCSD(T)": "On restricted Hartree–Fock orbitals with a frozen core, in def2-TZVPP, plus MP2's change on going to def2-QZVPP. It isn't extrapolated to a complete basis. Transition metals' outer s and p shells, and the d shells of Ga to Br and In to I, are correlated in these valence bases with no counterpoise correction, which overbinds their saddles and complexes (by up to 26 kJ/mol, or 39%, in a few tests in MP2).", "thermal_terms": "Ideal gases at 1 bar, of rigid rotors with unscaled harmonic vibrations, each in one conformer. The entropy of modes under about 100 cm⁻¹ is damped by Grimme's formula. All the methods share these terms.", "rates": "Transition-state theory from the free reactants over each saddle, with Eckart's tunnelling. That is in series with their meeting, as hard spheres 5 Å across, and with the products' parting, by detailed balance with such a meeting (or for a single product, with its falling apart at kT/h). They're forward rates, in the limit of high pressure, with any complex in a steady state. An error of 10 kJ/mol changes one eightfold at 300 °C. The shared entropies' error can be tenfold too, and isn't in the spread."}, "known_errors": ["Against measurements on small molecules, ωB97M-V missed three of our five marks. Its reaction enthalpies are off by 7 kJ/mol on average (8%) in 27 cases with no transition metal, which passed, and by 20 (24%) in 14 with one, which missed. Its 16 rates of abstraction are off threefold on average, which passed. Its 12 other rates are off twentyfold, and their changes between like cases by 106%, which missed. The worst are its only two of transition metals: Ti(NMe2)4 with NH3 is ten million times too slow, for no known reason, and Fe(CO)4 with H2, which changes spin, 20,000 times too fast. Its 20 activation energies are off by 7 kJ/mol (42%), which missed. In that order CCSD(T), which lacks that Ti case, is off by 6%, 16%, elevenfold, eightfold and 21%. Four more cases have no calculated rate. Nearly all the rates are of silanes and germanes, and none is of Mo, W, Ru, Rh or Ir, nor of an exchange between centres, a silylation, an addition to an oxo or a transfer of O.", "In 47 random cases with a rate, most of them small, a separate search from other random starts gave one over ten times higher in 1 (2%), by 300,000 times, and over ten times lower in 2.", "DFT refines only the potential's lowest saddle for a stage, unless that fails. "], "molecules": {"Al(CH3CH(CH3)O)(CH3)2": {"spin": "singlet", "reacting_bonds": ["Al–C 1.95 Å, order 1.08"], "charges_e": ["Al +0.61"], "dipole_D": 0.99, "symmetry_number": 1}, "SiHCl": {"spin": "singlet", "dipole_D": 1.05, "symmetry_number": 1}, "Al(CH3CH(CH3)O)(SiHClCH3)(CH3)": {"spin": "singlet", "reacting_bonds": ["Al–Si 2.44 Å, order 0.86", "Si–C 1.87 Å, order 1.13"], "charges_e": ["Al +0.51", "Si +0.19"], "dipole_D": 2.11, "symmetry_number": 1}}, "the_parted_bond_in_the_product": "Al–C 3.72 Å, order 0.00", "reaction_enthalpy_at_298_K_kJ_mol": {"ωB97M-V": -179.0, "PW6B95-D3(BJ)": -193.7, "PBE0-D3(BJ)": -209.0, "r²SCAN-D4": -207.0, "CCSD(T)": -188.3, "range": "30.0 kJ/mol, 15% of their mean size", "signs": "agree"}, "of_which_zero_point_kJ_mol": 14.0, "reaction_entropy_at_298_K_J_mol_K": -189.9, "ωB97M-V_reaction_free_energy_at_1_bar_kJ_mol": {"100 °C": -107.7, "200 °C": -88.1, "300 °C": -68.6, "400 °C": -49.1}, "paths": [{"whole_spin": "singlet", "tries": 100, "path": "The lowest found. A lower one may exist.", "stages": [{"no_barrier": "On the potential the free reactants can fall together into the product with no barrier. ωB97X-D3(BJ) single points at 26 places on that approach, from +3 to -226 kJ/mol over those molecules in their lowest spins, show none over 4 kJ/mol, though one between two of them wouldn't show, and that functional and basis tend to bind more than ωB97M-V does."}]}], "rates": {"no_saddle": "The methods enter only by the reaction's free energy, so their agreement says nothing of the rate's error.", "°C": [100, 200, 300, 400], "log10_rate_constant_cm3_per_molecule_and_s": {"hard spheres": [-9.5, -9.4, -9.4, -9.3]}, "ωB97M-V_log10_chance_per_collision": [0.0, 0.0, 0.0, 0.0], "ωB97M-V_limited_at_300_°C_by": "the reactants' meeting, so this is only a ceiling, and the need to line up can make the real rate far lower"}, "doubts": ["A single product has to lose its energy in collisions, so at a reactor's low pressure the rate can be far lower, or the product may fall apart in another way."], "run_times": ["search over shapes, conformers and spins, with the learned potential OrbMol-v2, 3 runs (3 to 23 atoms): 14 to 70 s each on 4 vCPUs (AMD EPYC, Intel Xeon).", "ωB97X-D3(BJ) relaxations and vibrations, and single points in four functionals, in PySCF, 2 runs (20 to 23 atoms): 726 to 3,150 s each on 8 vCPUs (AMD EPYC).", "ωB97X-D3(BJ) relaxations and vibrations, and single points in four functionals, in PySCF (3 atoms): 33 s on 4 vCPUs (AMD EPYC).", "search for a reaction's path, with the learned potential OrbMol-v2 (23 atoms): 842 s on 16 vCPUs (AMD EPYC).", "ωB97X-D3(BJ) single points along a path, in PySCF (23 atoms): 426 s on 8 vCPUs (AMD EPYC).", "ωB97X-D3(BJ) relaxation of a complex, in PySCF (23 atoms): 1,387 s on 8 vCPUs (Intel Xeon).", "CCSD(T) in a triple-zeta basis, and MP2 in that and a quadruple-zeta one, in PySCF (20 atoms): 2,099 s on 16 vCPUs (Intel Xeon).", "CCSD(T) in a triple-zeta basis, and MP2 in that and a quadruple-zeta one, in PySCF (3 atoms): 40 s on 4 vCPUs (AMD EPYC).", "CCSD(T) in a triple-zeta basis, and MP2 in that and a quadruple-zeta one, in PySCF (23 atoms): 7,641 s on 32 vCPUs (AMD EPYC)."]}